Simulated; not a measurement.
{"formula": "RbS2", "space_group": "I-42d", "property": "Bader charges", "method": {"name": "r²SCAN+rVV10, with Bader's analysis of the density", "program": "our DFT code", "known_error": "In our tests on over 100 crystals, our DFT code's and VASP's mean charges of an element differed by 0.01 e in the median, and by about 0.3 e at most, in perchlorates, where our DFT code's match a calculation with all the electrons."}, "notes": ["Sites are numbered by element in the order of the structure's list, and are given only where an element's atoms differ by 0.05 e or more.", "A Bader charge is not an oxidation state: in a salt it's usually smaller, and in an alloy it also counts how the atoms share the space.", "Our own script averages the atoms' charges, and gives any maximum of the density on a bond between two like atoms of a non-metal or metalloid to those atoms.", "The remaining notes are on the crystal's structure and ground state.", "The gap in r²SCAN+rVV10 is typically 20 to 30% too narrow, by our tests."], "values": {"mean_charges_e": {"Rb": 0.82, "S": -0.41}, "charges_of_unlike_sites_e": {"S1": -0.65, "S2": -0.17}, "mean_basin_volumes_Å3": {"Rb": 28.8, "S": 32.2}}, "structure": {"cell": {"a": 10.79, "c": 12.822}, "sites": [["Rb", "8c", 0, 0, 0.167], ["Rb", "8d", 0.2988, 0.25, 0.125], ["S", "16e", 0.0631, 0.2425, 0.3009], ["S", "16e", 0.111, 0.6552, 0.639]], "relaxed_in": "r²SCAN+rVV10", "starting_structure": "a guess, made by putting other elements into another crystal's structure, and relaxing or resizing it with learned potentials"}, "ground_state": {"method": "r²SCAN+rVV10", "program": "our DFT code", "energy_above_hull_meV_per_atom": 24, "magnetic_order": "none"}, "run_times": {"this_property": ["Our DFT code, r²SCAN+rVV10 single point with Bader charges (24 atoms, 75 k-points): 30 s on 16 vCPUs (Intel Xeon)."]}}